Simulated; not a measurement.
{"property": "segregation of a dopant, solute or vacancy to a planar fault", "host": "InP", "host_structure": "zinc-blende", "fault": "coherent twin boundary on (1 1 1)", "guest": "As on a site of P, neutral", "series": ["Guests on sites of P at the coherent twin boundary on (1 1 1) in zinc-blende InP"], "definition": "A segregation energy is that of the cell with the guest at a site, less that with it at the reference, 8.2 Å from the fault's middle. A negative one means that the fault binds the guest. The twin is a rotated one, which keeps the crystal's polarity. The record is for this charge alone, which needn't be the stable one.", "method": "r²SCAN in VASP 6.6.1, with plane waves and PAW, in a fixed periodic cell of 240 sites, in which the faults lie 17 Å apart and the guest 14.6 Å from its images. The learned potential PET-MAD, which knows no charge, relaxed 20 starts, with the guest or its neighbours pushed off each site. r²SCAN relaxed every atom, from each ideal site, shaken and without symmetry. It took the PAW files P, In and As, and our own optimiser moved the atoms. Any Bader charges are critic2's, on VASP's grid, and any moments are within the PAW spheres. The plane waves had a cutoff of 350 eV, with Gaussian smearing of 0.01 eV, and energies are taken to zero width. The k-mesh was 2×2×1, shifted off Γ. Each final structure was run with and without spin, unless it had closed shells and a gap of over 0.4 eV, and the lower state kept. HSE06 and PBEsol repeated the main sites as single points on r²SCAN's structures, at 350 and 350 eV. The structures were scaled by 0.998 for PBEsol, which brings the pure host to that functional's own volume. HSE06 began from r²SCAN's spin, at the one k-point (¼, ¼, ¼) and with a coarser grid for the orbitals, and its energies add r²SCAN's change from those to its own mesh and grid. There is no spin–orbit coupling, and no vibration or temperature. Neighbours are listed out to 3.14 Å, or to 1.22 times the nearest one's distance if that is more. The clean fault's and the perfect crystal's values are from smaller cells, with their own meshes and cutoffs.", "known_errors": "No segregation energy has been checked against a measurement. Wider or longer cells moved ten guests' energies by 0.003 eV (3%) on average, and at most by 0.019. A search with about three times the starts, and harder shakes, changed one of 32 cases drawn at random by over 0.01 eV: an interstitial H, by 0.08. None of those guests had a lone pair. Any checks and tests that are quoted were made in another program, our DFT code, on like cells. On 33 cases in semiconductors, the two programs' segregation energies differed on average by 0.005 eV (2%) in r²SCAN and 0.004 (2%) in HSE06, and at most by 0.04 of 1.5 eV.", "segregation_energy_on_the_site_nearest_the_fault's_middle_eV": {"r2SCAN": -0.001, "HSE06": 0.0, "PBEsol": 0.0}, "agreement": "Every method is within 0.01 of zero.", "sites": [{"height_ang": 1.29, "segregation_energy_eV": {"r2SCAN": -0.001, "HSE06": 0.0, "PBEsol": 0.0}, "r2SCAN": {"without_the_guest": {"stacking": "hexagonal", "neighbours_ang": "3 In at 2.574, 1 In at 2.582"}, "neighbours_ang": "3 In at 2.629, 1 In at 2.638", "move_off_the_site_ang": 0.0, "bader_charge_e": -0.7, "gap_on_a_mesh_that_misses_the_band_edges_eV": 1.74}}, {"height_ang": -2.15, "segregation_energy_eV": {"r2SCAN": 0.001, "HSE06": 0.001, "PBEsol": 0.001}, "r2SCAN": {"without_the_guest": {"stacking": "cubic", "neighbours_ang": "4 In at 2.576"}, "neighbours_ang": "4 In at 2.631", "move_off_the_site_ang": 0.0, "bader_charge_e": -0.7, "gap_on_a_mesh_that_misses_the_band_edges_eV": 1.74}}, {"height_ang": 4.72, "segregation_energy_eV": {"r2SCAN": 0.0}, "r2SCAN": {"without_the_guest": {"stacking": "cubic", "neighbours_ang": "4 In at 2.575"}, "neighbours_ang": "4 In at 2.630", "move_off_the_site_ang": 0.0, "bader_charge_e": -0.7, "gap_on_a_mesh_that_misses_the_band_edges_eV": 1.74}}, {"height_ang": -5.59, "segregation_energy_eV": {"r2SCAN": 0.0}, "r2SCAN": {"without_the_guest": {"stacking": "cubic", "neighbours_ang": "4 In at 2.575"}, "neighbours_ang": "4 In at 2.630", "move_off_the_site_ang": 0.0, "bader_charge_e": -0.7, "gap_on_a_mesh_that_misses_the_band_edges_eV": 1.74}}, {"height_ang": 8.15, "role": "the reference", "stands_at_eV": 0.0, "r2SCAN": {"without_the_guest": {"stacking": "cubic", "neighbours_ang": "4 In at 2.575"}, "neighbours_ang": "4 In at 2.630", "move_off_the_site_ang": 0.0, "bader_charge_e": -0.7, "gap_on_a_mesh_that_misses_the_band_edges_eV": 1.74}}], "change_in_the_fault's_energy_for_each_percent_of_those_sites_mJ_per_m2": {"about": "It's an estimate for dilute guests spread at random, with no segregation. One part sums the energies on the 3 atomic planes of P nearest the fault, and is uncertain by about 0.2, from the reference alone. The other is from the fault's own stress, as each per cent changes the lattice by +0.03%, taken as alike along all axes.", "r2SCAN": 0.1, "its_parts": {"from_the_sites": 0.0, "from_the_lattice": 0.1}}, "relaxation_volume_at_the_reference_from_the_cell's_pressure_r2SCAN_ang3": 4.7, "clean_fault_r2SCAN": {"energy_mJ_per_m2": 8.3, "expansion_along_the_normal_ang": 0.007, "volume_for_each_site_ang3": 26.29}, "perfect_crystal_r2SCAN": {"space_group": "F-43m (216)", "unstrained_cell_to_which_the_indices_refer": {"a_ang": 5.946, "b_ang": 5.946, "c_ang": 5.946, "alpha": 90.0, "beta": 90.0, "gamma": 90.0}, "bulk_modulus_at_fixed_shape_and_sites_GPa": 70, "unstrained_gap_on_its_own_denser_mesh_eV": 0.94}, "structures_r2SCAN": {"about": "The atoms are those nearest the guest, in Å from it, with z along the fault's normal.", "cell_ang": [[12.614, -7.283, 0.0], [0.0, 14.566, 0.0], [0.0, 0.0, 34.347]], "at_a_height_of_1.29_ang": ["As 0.000 0.000 0.000", "In 2.146 1.239 0.876", "In -2.147 1.238 0.877", "In 0.000 -2.479 0.876", "In 0.000 -0.001 -2.638", "P -2.111 3.653 -0.001", "P 2.110 3.654 -0.001", "P 4.220 0.000 -0.001", "P 2.110 -3.655 -0.001", "P -4.220 -0.001 -0.001", "P 2.109 1.219 3.447", "P -2.109 -3.656 -0.001", "P -0.001 -2.436 3.447", "P -2.111 1.219 3.447", "P 2.111 1.217 -3.460", "P -2.111 1.218 -3.460", "P 0.000 -2.439 -3.460"], "at_the_reference": ["As 0.000 0.000 0.000", "In 2.147 1.239 0.877", "In -2.147 1.239 0.877", "In -0.001 -2.479 0.877", "In -0.001 0.000 -2.631", "P 2.110 3.655 -0.001", "P 4.220 -0.001 -0.001", "P 2.110 -3.655 -0.001", "P -2.110 3.655 -0.001", "P -2.111 -3.655 -0.001", "P -4.221 -0.001 -0.001", "P 2.110 1.217 3.449", "P -2.111 -1.219 -3.448", "P 0.000 -2.437 3.448", "P -2.110 1.218 3.448", "P 2.111 -1.219 -3.448", "P 0.000 2.438 -3.448"]}, "run_times": ["r²SCAN relaxation of the perfect crystal, in VASP (2 atoms): 128 s on 16 vCPUs (AMD EPYC).", "r²SCAN relaxation of a fault, with single points of it and of the perfect crystal, in VASP (20 atoms): 197 s on 32 vCPUs (AMD EPYC).", "a search of a guest's sites and forms on the learned potential PET-MAD (240 atoms): 133 s on 16 vCPUs (AMD EPYC).", "r²SCAN runs of the wide cell without a guest, in VASP, 2 runs (240 atoms): 861 to 3,933 s each on 32 vCPUs (AMD EPYC).", "r²SCAN relaxation and single point of a guest at one site, in VASP, 5 runs (240 atoms): 1,800 to 2,440 s each on 32 vCPUs (AMD EPYC).", "HSE06 single points on r²SCAN's structures, in VASP, 3 runs (240 atoms): 5,333 to 5,909 s each on 32 vCPUs (AMD EPYC).", "PBEsol search for the perfect crystal's volume, in VASP (2 atoms): 20 s on 16 vCPUs (AMD EPYC).", "PBEsol single points on r²SCAN's structures, in VASP, 3 runs (240 atoms): 414 to 460 s each on 32 vCPUs (AMD EPYC)."]}